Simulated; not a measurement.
{"film": "amorphous In–Ga oxide (In:Ga = 3:1)", "defect": "one H in an oxygen vacancy", "series": "Single H atoms in oxygen vacancies in amorphous In–Ga oxide (In:Ga = 3:1), from site to site", "method": "Plane-wave PAW DFT in our DFT code, at the one k-point (¼, ¼, ¼) and at the film's own fixed lattice. r²SCAN found the structures, with the middle of a smooth cutoff at 330 eV in the searches and then at 540 eV. HSE06, DD-PBE0 and HISS are single points at those structures, at 510 eV. DD-PBE0 has 1/ε∞ = 0.255 of exact exchange, by the film's calculated ε∞, and HISS is a double range-separated hybrid. An even number of electrons was relaxed without spin, and then tested for a lower magnetic state in r²SCAN, but in the hybrids only at saddles with a narrow gap. \"HSE06, relaxed\" is no single point, but has each structure converged again in HSE06. At each charge DFT relaxed starting structures about the site, and for a full shell that stayed there a learned potential proposed more. The lowest form at the site was taken, which needn't be the lowest in the cell. Where hops were searched, it then settled, step by step, into any lower minimum that it reaches with its electrons kept, either over less than 0.2 eV or, if that minimum is no hop away, by a way no higher than its lowest hop. Values are for the settled form unless they say otherwise. Only forms with the H on metal were searched, and a hydroxyl beside trapped electrons may lie lower. Further electrons count as the defect's if a metal within 4.2 Å of the H has a good share of them, so their trap may be a new bond beside it. Some starts at −1 moved metals or an O by 1 to 3 Å to make room for one, and how fast such a form arises is unknown. The learned potential followed up only the first round of those starts, and only where that gave a new or lower form. A hop moves an O or H by over 1.5 Å to another site, or changes what an H is bonded to. It keeps any trapped electrons at every minimum and saddle on its way, and in r²SCAN has a barrier back of at least 0.15 eV. Its barrier is r²SCAN's highest saddle over the start, with no zero-point energy or correction for images. Where it has several, those within 0.1 eV of that one were tested too, and some lower ones, as where its prefactor is large. Its rate adds the waiting time over any of them that lengthens the wait by a quarter or more in some method. An untested one may still be the slowest. A rate is along that one way, and counts no time in any minimum but the start. A hop's end may fall further. A single hop may be undone, so these aren't the activation energies of diffusion. Climbing-image nudged elastic bands (NEBs) ran towards the likeliest neighbouring minima. A saddle was sought at each hump, and any that converged was relaxed down both sides, until saddles, or NEBs with no hump, joined the two ends, or a few rounds had run. The lowest hops found are given, with each sort of end in turn. Rates are from harmonic transition-state theory with quantum modes and no thermal expansion, times Skodje and Truhlar's tunnelling factor for a parabolic barrier. A prefactor is one saddle's rate divided by exp(−barrier/kT), so it includes the zero-point energy, which the barrier leaves out. Every method's rate has r²SCAN's prefactor, in which any other mode within 15 cm⁻¹ of zero counts as 15. The modes are the whole cell's, at the lower cutoff. Structures and charges are r²SCAN's. In, Ga and Zn count as bonded to O within 2.65, 2.35 and 2.5 Å, and to H within 2.45, 2.2 and 2.25. A bond to O is broken or made if it passes that by 0.15 Å on both sides. Coordinates are in Å from the O, the vacant site, the H or the middle of two H.", "film's_making": "The film is modelled by 8 cubic, periodic and stoichiometric cells of 180 atoms, with no surface and no hydrogen of their own. A learned potential cooled each from a melt, at 10 K/ps from 1,900 to 700 K, at no pressure. r²SCAN relaxed the cells to zero pressure, though a cube keeps a shear stress of about 1 GPa, and aged them: it put a vacancy (neutral, and +2) or a proton at each O, or a hydride beside each metal atom, relaxed, undid that and relaxed again, and kept any form that was over 0.04 eV lower with no O–O or metal–metal bond. A wider search can still find lower ones. A sputtered or ALD film isn't made so, and its structure may differ.", "known_errors": "At 34 sites r²SCAN's search was repeated with twice the effort and another seed. Of their 50 lowest barriers, 37 stayed within 0.05 eV. The rest moved by a median of 24%, and three several-fold, mostly as the defect began in another form. At the full cutoff and with opposite finite differences, 12 hops' r²SCAN prefactors moved by 0.08 of a decade (root mean square; 20%), but the harmonic approximation itself wasn't tested. Converged again in cells eight times as large, in r²SCAN at the lower cutoff, 61 barriers moved by 0.10 eV (root mean square; 12% of their mean), and most where the defect rearranges the film widely. Nine more had saddles whose filled level lay over r²SCAN's conduction edge or within 0.3 eV of it, and at least four of those ionised. Even with their electrons kept at the defect, the nine fell by 25% on average (17% in HSE06 at those structures), and two by over 75%. At the same structures, 31 r²SCAN barriers differed in VASP by 0.05 eV (root mean square; 6%). Against the RPA at the same structures, 36 barriers of defects with H were on average 12% lower in r²SCAN, and 7 to 8% in HSE06 and DD-PBE0, while HISS's scattered by 12%. For 24 of bare vacancies, the root mean square difference was 5% in HSE06 and DD-PBE0, 10% in r²SCAN and 14% in HISS.", "lab_check": "We found no measured barrier or rate that is known to be this defect's, so these values are unchecked. Models of films' anneals and transistors' drift that were built on like calculations have missed their tests against measurements.", "cell": {"atoms": "In54 Ga18 O108", "side_Å": 13.21, "film's_density_g/cm³": 6.51}, "site": "cell 5, site 78 (In3Ga), an O that was chosen at random, apart from its cell's others", "charges": [{"charge": "+1", "start": {"vacant_O_site_in_the_perfect_film": {"its_metals_(and_how_many_O_each_has)": "Ga at 2.01 Å (6 O), In at 2.07 Å (6 O), In at 2.08 Å (5 O), In at 2.28 Å (5 O)", "Bader_charge_e": -1.28, "electron's_potential_energy_over_the_mean_at_O_eV": -0.27}, "hydrogen_is": "H on metal", "hydrogen": [{"nearest_O_Å": 2.373, "its_metals": "In at 1.86 Å (5 O), In at 1.91 Å (4 O)", "Bader_charge_e": -0.44}]}, "search": "36 relaxations at neighbouring places, 28 NEBs and 32 saddles", "ionising": "It can give electrons to the conduction band, as it becomes a hydroxyl. In r²SCAN the lowest such way found has its top 1.78 eV over the start. That is only an upper bound, and has no rate, since the band lies well over its true edge at this k-point.", "hops": [{"hop": "from H on metal to a hydroxyl", "saddles_on_the_way": 1, "H_moves_Å": [1.84], "film's_change": {"furthest_move": "In by 1.13 Å", "move_over_0.5_Å": "1 In and 2 O", "bonds_broken": "2 In–O", "bonds_made": "2 In–O"}, "saddle": {"its_unstable_mode_moves_most": "H", "hydrogen": [{"nearest_O_Å": 1.497, "its_metals": "In at 2.10 Å (5 O), In at 2.15 Å (4 O)", "Bader_charge_e": -0.1}], "atoms_within_3.5_Å_of_the_moving_H_xyz": "H 0.00 0.00 0.00; O 0.43 1.35 0.48; In 1.21 -1.23 -1.20; In -1.24 -1.71 0.42; Ga 1.43 0.43 1.76; O -1.65 0.91 -1.84; O 2.76 -0.25 0.27; O -2.58 -0.33 1.41; In -2.82 1.10 -0.13; O 0.17 -0.24 3.03; O 2.05 0.45 -2.33; O 0.35 -3.15 -0.26; O -2.52 -1.93 -1.19; In 1.27 3.23 0.11; O -0.05 -2.09 -2.79", "imaginary_wavenumber_cm⁻¹": 1186}, "end": {"hydrogen_is": "a hydroxyl", "hydrogen": [{"nearest_O_Å": 0.974, "next_O_Å": 2.16, "between_those_O_Å": 3.09, "nearest_O's_metals": "Ga at 1.96 Å (5 O), In at 2.10 Å (5 O)", "Bader_charge_e": 0.6}], "trapped_electrons": {"of_the_highest_filled_level": "In with 4 O has 19% (and gains 0.61 e), In with 5 O has 12% (and gains 0.40 e)", "closest_of_those_metals": "In–In at 2.85 Å, against 3.20 in the perfect film"}}, "end_over_the_start_eV": {"r²SCAN": -0.68, "HSE06": -0.74, "DD-PBE0": -0.72, "HISS": -0.55, "HSE06, relaxed": -0.73}, "barrier_eV": {"r²SCAN": 0.69, "HSE06": 0.73, "DD-PBE0": 0.75, "HISS": 0.95, "HSE06, relaxed": 0.75}, "barrier's_range_across_methods": {"eV": 0.27, "percent_of_their_mean": 34}, "zero-point_change_eV": -0.08, "rates": {"100 °C": {"prefactor_THz": 110.0, "log10_of_the_rate_per_second": {"r²SCAN": 4.7, "HSE06": 4.2, "DD-PBE0": 3.9, "HISS": 1.1, "HSE06, relaxed": 3.9}, "range_in_decades": 3.6, "H's_rate_over_D's": 3.8}, "250 °C": {"prefactor_THz": 36.0, "log10_of_the_rate_per_second": {"r²SCAN": 6.9, "HSE06": 6.5, "DD-PBE0": 6.3, "HISS": 4.4, "HSE06, relaxed": 6.3}, "range_in_decades": 2.6, "H's_rate_over_D's": 2.3}, "400 °C": {"prefactor_THz": 23.0, "log10_of_the_rate_per_second": {"r²SCAN": 8.2, "HSE06": 7.9, "DD-PBE0": 7.7, "HISS": 6.2, "HSE06, relaxed": 7.7}, "range_in_decades": 2.0, "H's_rate_over_D's": 1.9}}}, {"hop": "from H on metal to a hydroxyl", "saddles_on_the_way": 1, "H_moves_Å": [2.69], "film's_change": {"furthest_move": "O by 0.32 Å"}, "saddle": {"its_unstable_mode_moves_most": "H", "hydrogen": [{"nearest_O_Å": 1.496, "its_metals": "In at 1.86 Å (4 O), Ga at 2.14 Å (5 O)", "Bader_charge_e": -0.04}], "atoms_within_3.5_Å_of_the_moving_H_xyz": "H 0.00 0.00 0.00; O 0.36 0.72 1.26; In -1.03 -0.91 -1.24; Ga 1.58 1.44 -0.02; O -2.36 0.70 -0.43; Ga 1.16 -0.99 2.12; O 0.50 2.52 -1.15; O -0.63 -1.63 2.23; O 2.64 -0.16 1.16; O 0.68 -2.24 -2.04; O -2.05 -2.36 -0.05; O 2.78 0.65 -1.35; In -1.62 2.24 -1.66; In 1.53 -0.39 -2.91; O 1.51 -2.70 1.27", "imaginary_wavenumber_cm⁻¹": 1009}, "end": {"hydrogen_is": "a hydroxyl", "hydrogen": [{"nearest_O_Å": 1.004, "next_O_Å": 1.69, "between_those_O_Å": 2.67, "nearest_O's_metals": "Ga at 1.92 Å (5 O), In at 2.17 Å (5 O)", "Bader_charge_e": 0.63}], "trapped_electrons": {"of_the_highest_filled_level": "In with 4 O has 15% (and gains 0.49 e), In with 5 O has 15% (and gains 0.48 e)", "closest_of_those_metals": "In–In at 2.84 Å, against 3.20 in the perfect film"}}, "end_over_the_start_eV": {"r²SCAN": -0.98, "HSE06": -1.0, "DD-PBE0": -0.98, "HISS": -0.81, "HSE06, relaxed": -0.99}, "barrier_eV": {"r²SCAN": 1.09, "HSE06": 1.19, "DD-PBE0": 1.21, "HISS": 1.41, "HSE06, relaxed": 1.2}, "barrier's_range_across_methods": {"eV": 0.32, "percent_of_their_mean": 26}, "zero-point_change_eV": -0.09, "rates": {"100 °C": {"prefactor_THz": 240.0, "log10_of_the_rate_per_second": {"r²SCAN": -0.3, "HSE06": -1.7, "DD-PBE0": -2.0, "HISS": -4.7, "HSE06, relaxed": -1.8}, "range_in_decades": 4.4, "H's_rate_over_D's": 2.8}, "250 °C": {"prefactor_THz": 110.0, "log10_of_the_rate_per_second": {"r²SCAN": 3.5, "HSE06": 2.6, "DD-PBE0": 2.4, "HISS": 0.4, "HSE06, relaxed": 2.5}, "range_in_decades": 3.1, "H's_rate_over_D's": 2.0}, "400 °C": {"prefactor_THz": 77.0, "log10_of_the_rate_per_second": {"r²SCAN": 5.7, "HSE06": 5.0, "DD-PBE0": 4.8, "HISS": 3.3, "HSE06, relaxed": 4.9}, "range_in_decades": 2.4, "H's_rate_over_D's": 1.7}}}, {"hop": "H moves among the metals", "saddles_on_the_way": 1, "H_moves_Å": [3.39], "film's_change": {"furthest_move": "O by 1.51 Å", "move_over_0.5_Å": "6 O", "bonds_broken": "3 In–O", "bonds_made": "2 In–O and 1 Ga–O"}, "saddle": {"its_unstable_mode_moves_most": "H", "hydrogen": [{"nearest_O_Å": 2.163, "its_metals": "In at 1.83 Å (4 O), In at 1.96 Å (5 O), In at 2.26 Å (5 O)", "Bader_charge_e": -0.46}], "atoms_within_3.5_Å_of_the_moving_H_xyz": "H 0.00 0.00 0.00; In 0.05 -1.24 1.35; In -0.20 -0.12 -1.95; O 0.22 1.90 -1.01; In -0.28 1.99 1.03; O -0.98 0.37 2.24; O 1.47 -1.35 -1.60; O -0.74 -2.52 -0.12; In 2.87 -0.47 -0.20; O 2.07 -1.73 1.29; O 1.83 2.23 1.49", "imaginary_wavenumber_cm⁻¹": 365}, "end": {"hydrogen_is": "H on metal", "hydrogen": [{"nearest_O_Å": 2.609, "its_metals": "In at 1.88 Å (5 O), In at 2.09 Å (5 O), In at 2.37 Å (5 O)", "Bader_charge_e": -0.47}]}, "end_over_the_start_eV": {"r²SCAN": 0.62, "HSE06": 0.64, "DD-PBE0": 0.66, "HISS": 0.84, "HSE06, relaxed": 0.65}, "barrier_eV": {"r²SCAN": 1.48, "HSE06": 1.45, "DD-PBE0": 1.46, "HISS": 1.54, "HSE06, relaxed": 1.46}, "barrier's_range_across_methods": {"eV": 0.09, "percent_of_their_mean": 6}, "zero-point_change_eV": -0.03, "rates": {"100 °C": {"prefactor_THz": 37.0, "log10_of_the_rate_per_second": {"r²SCAN": -6.4, "HSE06": -6.1, "DD-PBE0": -6.2, "HISS": -7.3, "HSE06, relaxed": -6.2}, "range_in_decades": 1.2, "H's_rate_over_D's": 1.4}, "250 °C": {"prefactor_THz": 33.0, "log10_of_the_rate_per_second": {"r²SCAN": -0.7, "HSE06": -0.5, "DD-PBE0": -0.6, "HISS": -1.3, "HSE06, relaxed": -0.5}, "range_in_decades": 0.9, "H's_rate_over_D's": 1.4}, "400 °C": {"prefactor_THz": 32.0, "log10_of_the_rate_per_second": {"r²SCAN": 2.5, "HSE06": 2.6, "DD-PBE0": 2.5, "HISS": 2.0, "HSE06, relaxed": 2.6}, "range_in_decades": 0.7, "H's_rate_over_D's": 1.3}}}]}], "note_on_the_runs": "A run of rough relaxations has up to four, with the time of all and the steps of the longest.", "run_times": ["rough r²SCAN relaxations of a search, in our DFT code, 9 runs (180 atoms): 440 to 651 s each on 8 vCPUs (AMD EPYC).", "rough r²SCAN bands, with their saddles and descents, in our DFT code, 28 runs (180 atoms): 218 to 2,185 s each on 8 vCPUs (AMD EPYC).", "r²SCAN saddle search and single point, in our DFT code, 4 runs (180 atoms): 279 to 364 s each on 8 vCPUs (AMD EPYC).", "single points in HSE06, DD-PBE0, HISS, with the search for lower states, in our DFT code, 6 runs (180 atoms): 38 to 41 s each on one H200.", "HSE06 saddle search and single point, in our DFT code, 3 runs (180 atoms): 29 to 31 s each on one H200.", "r²SCAN relaxation and single point, in our DFT code, 3 runs (180 atoms): 198 to 229 s each on 8 vCPUs (AMD EPYC).", "HSE06 relaxation and single point, in our DFT code, 3 runs (180 atoms): 23 s each on one H200.", "the whole cell's rough r²SCAN force constants, by finite differences, in our DFT code, 4 runs (180 atoms): 185 to 193 s each on one H200."]}